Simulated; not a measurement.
{"formula": "CmP5", "space_group": "P2_1/m", "property": "orbital make-up of the electronic states", "method": {"name": "r²SCAN, with Löwdin's projections of the states", "program": "our DFT code", "known_error": "In our tests on 61 crystals, our DFT code and VASP agreed within 0.05 eV on a centre and 1 point on a share nine times in ten, but another choice of orbitals often changes a share by 10 to 60% of itself, and typically moves a centre by 0.1 eV, or by 0.3 for an early metal's d and 0.7 for a metal's p."}, "notes": ["Our DFT code projects the states on free atoms' orbitals, made orthogonal by Löwdin's method, and our own script averages over energy, so counts and shares are approximate.", "A shell's centre is the mean energy of the middle 80% of its filled states, over all its element's atoms, and its marks are the means around their 10% and 90% points. Its count includes its share of the bonds, so a formally empty shell has one too.", "Energies are from the valence-band top, and states are counted down to −12 eV, or −17 for Cm 6d and P 3p. A shell may have gaps between its marks, so its centre is a mean and needn't be a level. Weight in a distant band can pull a mark far out, and the centre too.", "In reality the 5f states of Cm are much changed by spin–orbit coupling and by correlation, which are left out, so their figures are only a rough guide.", "The shares of the highest filled and the lowest empty state are means over any states that are degenerate with them. Those within 0.3 eV can differ, since a flatter band nearby can outweigh that state.", "The rest of the states lies in shells that aren't named, such as most elements' outer s, or in no orbital, as between the atoms. Most metals' empty p shells aren't projected on, so their neighbours' counts and shares take in part of that weight.", "The d shell of Cm is wide enough to take in part of the neighbours' states, so its weight in the filled states can be too high.", "The remaining notes are on the crystal's structure and ground state.", "Nearly all the compounds of Cm from which the hull is built are copies of like elements' compounds, so a missing competing phase is likelier than usual.", "r²SCAN can choose the wrong magnetic order, or give one to a crystal that really has none."], "caution": "The crystal's structure or ground state is in some doubt; see the notes after the results.", "structure": {"cell": {"a": 5.006, "b": 9.5, "c": 5.415, "beta": 102.45}, "sites": [["Cm", "2e", 0.0088, 0.25, 0.3508], ["P", "2e", 0.287, 0.25, 0.901], ["P", "4f", 0.2913, 0.5307, 0.402], ["P", "4f", 0.3843, 0.591, 0.0452]], "relaxed_in": "r²SCAN", "starting_structure": "a guess, made by putting other elements into another crystal's structure, with its cell estimated from like compounds, by learned potentials and a fit to DFT's volumes"}, "values": {"filled_shells": {"Cm 6d": {"electrons_per_atom": 2.0, "centre_eV": -3.3, "lower_mark_eV": -10.4, "upper_mark_eV": -0.8}, "Cm 5f": {"electrons_per_atom": 7.1, "centre_eV": -3.34, "lower_mark_eV": -3.6, "upper_mark_eV": -2.9}, "P 3p": {"electrons_per_atom": 3.5, "centre_eV": -3.91, "lower_mark_eV": -9.7, "upper_mark_eV": -1.1}}, "shares_within_0.3_eV_of_the_valence_band_top_percent": {"P 3p": 81, "Cm 6d": 10, "Cm 5f": 4, "the rest": 6}, "shares_within_0.3_eV_of_the_conduction_band_bottom_percent": {"P 3p": 52, "Cm 6d": 20, "Cm 5f": 6, "the rest": 22}, "shares_of_the_highest_filled_state_percent": {"P 3p": 77, "Cm 6d": 11, "Cm 5f": 6, "the rest": 7}, "shares_of_the_lowest_empty_state_percent": {"P 3p": 58, "Cm 6d": 16, "Cm 5f": 3, "the rest": 22}}, "ground_state": {"method": "r²SCAN", "program": "our DFT code", "energy_above_hull_meV_per_atom": 0, "magnetic_order": "antiferromagnetic"}, "notes_on_the_results": {"notes": ["The remaining notes are on the crystal's structure and ground state.", "In r²SCAN, a gap as narrow as this crystal's is often half the real one, or less."]}, "run_times": {"this_property": ["Our DFT code, r²SCAN single point with density of states (24 atoms, 60 k-points, 378-point k-mesh for the density of states, spin-polarised): 98 s on 16 vCPUs (Intel Xeon)."]}}